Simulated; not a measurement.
{"subject": "The ideal tensile strength of the Σ5 (310)[001] symmetric tilt boundary of Mo (bcc), with C as an interstitial", "series": ["Tensile strength of the Σ5 (310)[001] symmetric tilt boundary of Mo (bcc) with guests, at 3.2 atoms per nm²", "Tensile strength of grain boundaries of Mo (bcc) with C"], "method": "Plane-wave PAW DFT in VASP 6.6.1 (our patched build, which its runs name), at 0 K, without vibrations or spin–orbit coupling. A periodic bicrystal is stretched along its boundaries' normal, with its width held at the bulk's and no shear strain, and its atoms are relaxed at each step. The strength is the highest normal stress on that path. r²SCAN, PBEsol and RPBE each have a path of their own, on their own lattice and with their own random shaking. The cell is too small for a crack or a dislocation to start locally, so this is an ideal strength, far above a real one. The cell has 52 sites, is 5.2 Å across at its narrowest, and has two equivalent boundaries about 13 Å apart. Their starting form was proposed by a search on potentials, relaxed by DFT in our DFT code, and scaled to VASP's lattice. Strains count from that clean cell's height. Each boundary has one C atom for every 0.31 nm², started at the site that was lowest for it in a wider cell, though another may be lower at this coverage. Whether so much would gather there isn't tested. A large guest's path starts compressed, and that of a small one on a site may start stretched. The clean boundary is pulled in the same cell, which may be wider than its smallest repeat, and so weaker. The steps are of 3% strain, until the stress has fallen by a fifth, or for three steps after its highest. A bicrystal goes on past such a fall while it has slid more than it has opened, and for up to six steps after its highest while its stress is rising again. Two more, of 1.5% and 0.75%, then start from the highest point so far, and from any earlier peak that it fell a fifth from. Each step's start is shaken by 0.02 Å, and relaxed without symmetry, by an optimiser of ours, to 0.008 eV/Å, or until its stress is 30% under the highest. So a stress that is marked as not fully relaxed shows only where we stopped, and might have fallen to nothing. No test for saddles follows, and the highest point usually lies slightly past an instability. The datasets are C and Mo_sv, the cutoff is 520 eV, and the Gaussian smearing is 0.15 eV. The bicrystal's mesh is 5×6×1. Stresses are corrected for the basis's own (Pulay) stress, which was found from the bulk's energies, and is +0.0 GPa in r²SCAN. The k-points that are listed for the lattice's runs are counted before the crystal's symmetry reduced them. The paths have no spin. r²SCAN's highest point is also solved from a start with parallel moments on its transition metals, though a rough first run in PBEsol can remove weak ones.", "known_errors": "In our tests, other shaking and a finer k-mesh changed 15 strengths of six boundaries by a median 2%, but one by over 10% (Cu with Bi), and moved Cu's stresses before the peak by up to 9% of its strength, and Al's by about 5%. Merely rerunning an Ir boundary that rearranges changed its strength by up to 12%. Doubling the cell's narrow side lowered the strength of Mo's Σ5 (310) by 11%, and made the Σ3 (111) of Mo and W give way sooner too, but didn't change that of NiAl's Σ5 (310). A second code, our DFT code, with the unstretched cell's height and shear relaxed, gave seven r²SCAN strengths from 5% lower to 0.5% higher. ", "lab_check": "This sort passed its lab check, of the sign of a guest's effect in metals, but with no margin. By the median of two or three boundaries, r²SCAN had the right sign for 36 of 37 pairs of guest and metal that mechanical tests find embrittled, and for 4 of 6 that they find strengthened. Three of those six changes are within 2% of zero, and it wrongly has Th weaken Ir by about 30%. Two more pairs had too few values. Most of the measurements are loose, and the strengths' sizes are unchecked.", "the_clean_boundary": {"strain_percent_and_stress_GPa": {"r²SCAN": [[0.0, -0.1], [3.0, 11.1], [6.0, 20.0], [9.0, 26.9], [10.5, 29.7], [11.25, 30.9], [12.0, 18.5, "not fully relaxed"]], "PBEsol": [[0.0, -0.3], [3.0, 11.1], [6.0, 20.3], [9.0, 27.3], [10.5, 30.1], [11.25, 31.3], [12.0, 17.9, "not fully relaxed"]], "RPBE": [[0.0, -0.6], [3.0, 9.7], [6.0, 17.9], [9.0, 24.0], [10.5, 26.5], [11.25, 16.7, "not fully relaxed"], [12.0, 16.3, "not fully relaxed"]]}, "strength_GPa": {"r²SCAN": 30.9, "PBEsol": 31.3, "RPBE": 26.5}, "r²SCAN_at_the_highest_stress": {"mean_sideways_stress_GPa": 16.6, "shear_stress_on_the_plane_GPa": 0.0}, "r²SCAN_structures": {"most_stretched_bond": {"atoms": "Mo–Mo", "length_A": {"at_0_percent": 2.53, "at_the_highest_stress": 2.85}, "its_nearer_atom_from_a_boundary_A": 1.2}, "roomiest_hole": {"at_0_percent": {"radius_to_the_nearest_nucleus_A": 2.2, "that_atom's_first_distance_from_a_boundary_A": 1}, "at_the_highest_stress": {"radius_to_the_nearest_nucleus_A": 2.2, "that_atom's_first_distance_from_a_boundary_A": 0}, "at_12_percent_not_fully_relaxed": {"radius_to_the_nearest_nucleus_A": 2.8, "that_atom's_first_distance_from_a_boundary_A": 1}}, "largest_sideways_slip_between_neighbours_A": {"at_the_highest_stress": 0.1, "at_12_percent_not_fully_relaxed": 0.9}}}, "the_boundary_with_C": {"strain_percent_and_stress_GPa": {"r²SCAN": [[0.0, -3.3], [3.0, 9.4], [6.0, 19.6], [9.0, 27.4], [12.0, 32.7], [12.75, 33.6], [13.5, 27.4], [15.0, 22.9, "not fully relaxed"]], "PBEsol": [[0.0, -3.6], [3.0, 9.3], [6.0, 19.7], [9.0, 27.5], [12.0, 33.0], [12.75, 34.0], [13.5, 31.1], [15.0, 30.3], [18.0, 22.9, "not fully relaxed"], [21.0, 23.1, "not fully relaxed"]], "RPBE": [[0.0, -3.2], [3.0, 8.3], [6.0, 17.6], [9.0, 24.5], [12.0, 29.1], [12.75, 25.6], [13.5, 25.7], [15.0, 20.4, "not fully relaxed"]]}, "strength_GPa": {"r²SCAN": 33.6, "PBEsol": 34.0, "RPBE": 29.1}, "r²SCAN_at_the_highest_stress": {"mean_sideways_stress_GPa": 18.3, "shear_stress_on_the_plane_GPa": 0.0}, "r²SCAN_structures": {"most_stretched_bond": {"atoms": "Mo–Mo", "length_A": {"at_0_percent": 2.79, "at_the_highest_stress": 3.42}, "its_nearer_atom_from_a_boundary_A": 0.0}, "roomiest_hole": {"at_0_percent": {"radius_to_the_nearest_nucleus_A": 2.3, "that_atom's_first_distance_from_a_boundary_A": 2}, "at_the_highest_stress": {"radius_to_the_nearest_nucleus_A": 2.3, "that_atom's_first_distance_from_a_boundary_A": 1}, "at_15_percent_not_fully_relaxed": {"radius_to_the_nearest_nucleus_A": 2.4, "that_atom's_first_distance_from_a_boundary_A": 0}}, "largest_sideways_slip_between_neighbours_A": {"at_the_highest_stress": 0.2, "at_15_percent_not_fully_relaxed": 0.8}}}, "result": {"strength_GPa": {"r²SCAN": 33.6, "PBEsol": 34.0, "RPBE": 29.1}, "change_from_the_clean_boundary_percent": {"r²SCAN": 8.7, "PBEsol": 8.7, "RPBE": 9.9}, "agreement": "The methods span 14% of the highest strength. In r²SCAN, PBEsol and RPBE it's within 10% of the clean boundary, which is too close to tell."}, "structure": {"about": "The bicrystal at its highest stress, relaxed in r²SCAN, in Cartesian Å. Its boundaries began near 0.5 and 0.0 of its height.", "cell": [[6.31, 0.0, 0.0], [-1.578, 4.989, 0.0], [0.0, 0.0, 29.798]], "atoms": ["Mo 1.56 4.33 29.86", "Mo 1.65 1.61 1.40", "Mo 3.23 3.63 2.46", "Mo 3.22 0.62 3.58", "Mo 1.66 2.58 4.71", "Mo 3.23 4.54 5.79", "Mo 3.23 1.52 6.89", "Mo 1.65 3.50 8.01", "Mo 1.65 0.48 9.11", "Mo 3.23 2.45 10.18", "Mo 4.80 4.43 11.28", "Mo 1.65 1.40 12.42", "Mo 3.21 3.36 13.51", "Mo 3.19 0.67 14.98", "Mo 3.08 3.39 16.29", "Mo 1.51 1.38 17.36", "Mo 1.52 4.38 18.48", "Mo 3.08 2.43 19.61", "Mo 1.51 0.46 20.69", "Mo 1.51 3.48 21.79", "Mo 3.09 1.50 22.91", "Mo 3.09 4.52 24.01", "Mo 1.51 2.55 25.08", "Mo -0.06 0.57 26.19", "Mo 3.09 3.60 27.32", "Mo 1.53 1.64 28.41", "Mo 4.66 4.60 -0.27", "Mo 4.71 1.71 1.44", "Mo 0.07 3.61 2.50", "Mo 6.38 0.58 3.63", "Mo 4.81 2.57 4.72", "Mo 0.07 4.55 5.81", "Mo 0.07 1.53 6.91", "Mo 4.81 3.50 7.99", "Mo 4.81 0.48 9.11", "Mo 0.07 2.46 10.21", "Mo 1.64 4.42 11.32", "Mo 4.81 1.40 12.44", "Mo 0.13 3.41 13.51", "Mo 0.09 0.40 14.62", "Mo 0.03 3.29 16.35", "Mo 4.67 1.39 17.40", "Mo -1.64 4.42 18.53", "Mo -0.07 2.43 19.62", "Mo 4.67 0.45 20.71", "Mo 4.66 3.47 21.81", "Mo -0.07 1.50 22.90", "Mo -0.07 4.52 24.01", "Mo 4.67 2.54 25.11", "Mo 3.10 0.58 26.22", "Mo -0.06 3.60 27.34", "Mo 4.61 1.59 28.41", "C 1.57 2.16 14.85", "C 3.17 2.84 29.75"]}, "run_times": ["r²SCAN stresses of the perfect crystal, for its lattice, in VASP (1 atoms): 112 s on 16 vCPUs (AMD EPYC).", "PBEsol stresses of the perfect crystal, for its lattice, in VASP (1 atoms): 44 s on 16 vCPUs (AMD EPYC).", "RPBE stresses of the perfect crystal, for its lattice, in VASP (1 atoms): 45 s on 16 vCPUs (Intel Xeon).", "r²SCAN relaxation in VASP, 15 runs (52 to 54 atoms): 1,883 to 23,475 s each on 32 vCPUs (AMD EPYC, Intel Xeon).", "r²SCAN single point from other starting moments in VASP, 2 runs (52 to 54 atoms): 2,096 to 3,291 s each on 32 vCPUs (AMD EPYC).", "PBEsol relaxation in VASP, 17 runs (52 to 54 atoms): 966 to 10,139 s each on 32 vCPUs (AMD EPYC, Intel Xeon).", "RPBE relaxation in VASP, 15 runs (52 to 54 atoms): 1,190 to 8,056 s each on 32 vCPUs (AMD EPYC, Intel Xeon)."]}